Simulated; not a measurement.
{"formula": "AuCr4S8", "space_group": "F-43m", "property": "orbital make-up of the electronic states", "method": {"name": "r²SCAN, with Löwdin's projections of the states", "program": "our DFT code", "known_error": "In our tests on 61 crystals, our DFT code and VASP agreed within 0.05 eV on a centre and 1 point on a share nine times in ten, but another choice of orbitals often changes a share by 10 to 60% of itself, and typically moves a centre by 0.1 eV, or by 0.3 for an early metal's d and 0.7 for a metal's p."}, "notes": ["Our DFT code projects the states on free atoms' orbitals, made orthogonal by Löwdin's method, and our own script averages over energy, so counts and shares are approximate.", "A shell's centre is the mean energy of the middle 80% of its filled states, over all its element's atoms, and its marks are the means around their 10% and 90% points. Its count includes its share of the bonds, so a formally empty shell has one too.", "Energies are from the Fermi level, and states are counted down to −12 eV, or −17 for Cr 3d and S 3p. A shell may have gaps between its marks, so its centre is a mean and needn't be a level. Weight in a distant band can pull a mark far out, and the centre too.", "Densities of states are of both spins, and are converged to about 5%, except beside narrow peaks and in dips. Those at the Fermi level are averaged over about 0.1 eV, so beside a steep edge they take in its tail.", "The rest of the states lies in shells that aren't named, such as most elements' outer s, or in no orbital, as between the atoms. Most metals' empty p shells aren't projected on, so their neighbours' counts and shares take in part of that weight.", "These states are calculated without spin–orbit coupling, which would split Au 5d.", "The remaining notes are on the crystal's structure and ground state.", "Without a U, r²SCAN can turn an insulating sulfide or selenide with moments into a metal, as r²SCAN did GaV₄S₈ in our tests, though most such metals had no gap in HSE06 either.", "r²SCAN can give a metal moments that are too large, or that the real one lacks, and can choose the wrong order."], "structure": {"cell": {"a": 9.9}, "sites": [["Au", "4a", 0, 0, 0], ["Cr", "16e", 0.3817, 0.3817, 0.3817], ["S", "16e", 0.1388, 0.1388, 0.1388], ["S", "16e", 0.6188, 0.6188, 0.6188]], "relaxed_in": "r²SCAN", "starting_structure": "a guess, made by putting other elements into a known structure and scaling its cell"}, "values": {"filled_shells": {"Au 5d": {"electrons_per_atom": 9.3, "centre_eV": -4.1, "lower_mark_eV": -5.6, "upper_mark_eV": -1.4}, "Cr 3d": {"electrons_per_atom": 4.7, "centre_eV": -2.24, "lower_mark_eV": -5.7, "upper_mark_eV": -0.7}, "S 3p": {"electrons_per_atom": 4.5, "centre_eV": -3.04, "lower_mark_eV": -5.4, "upper_mark_eV": -0.9}}, "states_at_the_fermi_level_per_eV_per_atom": 0.45, "mean_states_per_eV_per_atom_in_ranges_from_the_fermi_level": {"−1.5 to 0 eV": 0.8, "−0.3 to 0 eV": 0.5, "0 to 0.3 eV": 0.3, "0 to 1.5 eV": 0.16}, "shares_at_the_fermi_level_percent": {"S 3p": 55, "Cr 3d": 30, "Au 5d": 10, "the rest": 5}, "states_at_the_fermi_level_per_eV_per_atom_of_its_element": {"Au 5d": 0.56, "Cr 3d": 0.44, "S 3p": 0.4}}, "ground_state": {"method": "r²SCAN", "program": "our DFT code", "energy_above_hull_meV_per_atom": 90, "magnetic_order": "ferromagnetic"}, "notes_on_the_results": {"notes": ["Within 1.5 eV of the Fermi level the density of states, per eV and atom and averaged over about 0.1 eV, is highest (1.25) at −0.95 eV. Unaveraged, it is under 0.002, as in a gap or a very light band, from about +0.73 to +1.33 eV."]}, "run_times": {"this_property": ["Our DFT code, r²SCAN single point with density of states (13 atoms, 6×6×6 k-mesh, 12×12×12 k-mesh for the density of states, spin-polarised): 45 s on 16 vCPUs (AMD EPYC)."]}}